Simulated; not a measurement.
{"series": "The (110) films of W (bcc), with O on the upper face", "what_changes": "the thickness", "about": "These values are gathered from the members' own records, and the series may have further members that aren't given here. A pair of members is compared in the methods that have both. The methods disagree on it if two put it in opposite orders, each by more than any stated margin, and it's otherwise too close to tell if one is within that margin. Signs are counted likewise. A percentage is null where the mean size is within the margin. Agreement between methods doesn't show that they're right.", "quantities": [{"quantity": "the ballistic conductance per area along [1-1-1], in 1/(fΩ m²)", "methods_and_checks": ["Plane-wave DFT in VASP, for perfect, free-standing cuts through the crystal, relaxed in r²SCAN, and scaled to each other method's lattice. The cover has one atom in every 2 repeats of the bare film, or 7.0 per nm². It's perfectly ordered, so it changes the bands but scatters nothing. Its atoms lie 3.2 Å apart, in rows that are 4.5 Å apart and run at 55° to [1-1-1] and 0° to [001]. PBEsol+SOC has spin–orbit coupling. Sizes are nominal. The ballistic conductance counts the open channels at 300 K, and isn't a resistivity. It hasn't been checked against measurements."], "members": [{"member": "0.67 nm, of W6O", "r²SCAN": 0.828, "PBEsol": 0.95, "RPBE": 0.883, "PBEsol+SOC": 0.873}, {"member": "1.12 nm, of W10O", "r²SCAN": 0.809, "PBEsol": 0.868, "RPBE": 0.825, "PBEsol+SOC": 0.821}], "agreement": {"margin": 0.03, "all methods": {"on_each_member's_sign": {"agree": 2, "disagree": 0}, "on_each_pair's_order": {"agree": 0, "disagree": 0, "too_close_to_tell": 1}}, "PBEsol against r²SCAN": {"on_each_member's_sign": {"agree": 2, "disagree": 0}, "on_each_pair's_order": {"agree": 0, "disagree": 0, "too_close_to_tell": 1}, "mean_difference": 0.0905, "mean_absolute_difference_as_percent_of_the_mean_size": 11.1, "mean_absolute_difference_in_changes_between_members_as_percent_of_their_mean_size": null}, "RPBE against r²SCAN": {"on_each_member's_sign": {"agree": 2, "disagree": 0}, "on_each_pair's_order": {"agree": 0, "disagree": 0, "too_close_to_tell": 1}, "mean_difference": 0.0355, "mean_absolute_difference_as_percent_of_the_mean_size": 4.3, "mean_absolute_difference_in_changes_between_members_as_percent_of_their_mean_size": null}, "PBEsol+SOC against r²SCAN": {"on_each_member's_sign": {"agree": 2, "disagree": 0}, "on_each_pair's_order": {"agree": 0, "disagree": 0, "too_close_to_tell": 1}, "mean_difference": 0.0285, "mean_absolute_difference_as_percent_of_the_mean_size": 3.5, "mean_absolute_difference_in_changes_between_members_as_percent_of_their_mean_size": null}}}, {"quantity": "the ballistic conductance per area along [001], in 1/(fΩ m²)", "methods_and_checks": ["Plane-wave DFT in VASP, for perfect, free-standing cuts through the crystal, relaxed in r²SCAN, and scaled to each other method's lattice. The cover has one atom in every 2 repeats of the bare film, or 7.0 per nm². It's perfectly ordered, so it changes the bands but scatters nothing. Its atoms lie 3.2 Å apart, in rows that are 4.5 Å apart and run at 55° to [1-1-1] and 0° to [001]. PBEsol+SOC has spin–orbit coupling. Sizes are nominal. The ballistic conductance counts the open channels at 300 K, and isn't a resistivity. It hasn't been checked against measurements."], "members": [{"member": "0.67 nm, of W6O", "r²SCAN": 0.8, "PBEsol": 0.913, "RPBE": 0.85, "PBEsol+SOC": 0.811}, {"member": "1.12 nm, of W10O", "r²SCAN": 0.76, "PBEsol": 0.831, "RPBE": 0.794, "PBEsol+SOC": 0.753}], "agreement": {"margin": 0.03, "all methods": {"on_each_member's_sign": {"agree": 2, "disagree": 0}, "on_each_pair's_order": {"agree": 1, "disagree": 0}}, "PBEsol against r²SCAN": {"on_each_member's_sign": {"agree": 2, "disagree": 0}, "on_each_pair's_order": {"agree": 1, "disagree": 0}, "mean_difference": 0.092, "mean_absolute_difference_as_percent_of_the_mean_size": 11.8, "mean_absolute_difference_in_changes_between_members_as_percent_of_their_mean_size": 105.0}, "RPBE against r²SCAN": {"on_each_member's_sign": {"agree": 2, "disagree": 0}, "on_each_pair's_order": {"agree": 1, "disagree": 0}, "mean_difference": 0.042, "mean_absolute_difference_as_percent_of_the_mean_size": 5.4, "mean_absolute_difference_in_changes_between_members_as_percent_of_their_mean_size": 40.0}, "PBEsol+SOC against r²SCAN": {"on_each_member's_sign": {"agree": 2, "disagree": 0}, "on_each_pair's_order": {"agree": 1, "disagree": 0}, "mean_difference": 0.002, "mean_absolute_difference_as_percent_of_the_mean_size": 1.2, "mean_absolute_difference_in_changes_between_members_as_percent_of_their_mean_size": 45.0}}}, {"quantity": "the adsorption energy over half a molecule, in eV", "methods_and_checks": ["Plane-wave DFT in VASP, for perfect, free-standing cuts through the crystal, relaxed in r²SCAN, and scaled to each other method's lattice. The cover has one atom in every 2 repeats of the bare film, or 7.0 per nm². It's perfectly ordered, so it changes the bands but scatters nothing. Its atoms lie 3.2 Å apart, in rows that are 4.5 Å apart and run at 55° to [1-1-1] and 0° to [001]. PBEsol+SOC has spin–orbit coupling. Sizes are nominal. The ballistic conductance counts the open channels at 300 K, and isn't a resistivity. It hasn't been checked against measurements."], "members": [{"member": "0.67 nm, of W6O", "r²SCAN": -4.31, "PBEsol": -4.32, "RPBE": -3.8}, {"member": "1.12 nm, of W10O", "r²SCAN": -4.32, "PBEsol": -4.33, "RPBE": -3.82}], "agreement": {"margin": 0.03, "all methods": {"on_each_member's_sign": {"agree": 2, "disagree": 0}, "on_each_pair's_order": {"agree": 0, "disagree": 0, "too_close_to_tell": 1}}, "PBEsol against r²SCAN": {"on_each_member's_sign": {"agree": 2, "disagree": 0}, "on_each_pair's_order": {"agree": 0, "disagree": 0, "too_close_to_tell": 1}, "mean_difference": -0.01, "mean_absolute_difference_as_percent_of_the_mean_size": 0.2, "mean_absolute_difference_in_changes_between_members_as_percent_of_their_mean_size": null}, "RPBE against r²SCAN": {"on_each_member's_sign": {"agree": 2, "disagree": 0}, "on_each_pair's_order": {"agree": 0, "disagree": 0, "too_close_to_tell": 1}, "mean_difference": 0.505, "mean_absolute_difference_as_percent_of_the_mean_size": 11.7, "mean_absolute_difference_in_changes_between_members_as_percent_of_their_mean_size": null}}}]}